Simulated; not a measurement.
{"formula": "FrCaH3", "space_group": "Pm-3m", "property": "Bader charges", "method": {"name": "r²SCAN, with Bader's analysis of the density", "program": "our DFT code", "known_error": "In our tests on over 100 crystals, our DFT code's and VASP's mean charges of an element differed by 0.01 e in the median, and by about 0.3 e at most, in perchlorates, where our DFT code's match a calculation with all the electrons."}, "notes": ["A Bader charge is not an oxidation state: in a salt it's usually smaller, and in an alloy it also counts how the atoms share the space.", "Our own script averages the atoms' charges, and gives any maximum of the density on a bond between two like atoms of a non-metal or metalloid to those atoms.", "The values leave out spin–orbit coupling.", "The remaining notes are on the crystal's structure and ground state.", "Rough estimates, from structures that learned potentials relaxed, put some other structures of this formula higher, and DFT didn't calculate them.", "Nearly all the compounds of Fr from which the hull is built are copies of like elements' compounds, so a missing competing phase is likelier than usual.", "The gap in r²SCAN is typically 20 to 30% too narrow, by our tests.", "With spin–orbit coupling a gap in r²SCAN is usually too narrow, so it needn't be nearer the real one than the gap without."], "values": {"mean_charges_e": {"Fr": 0.75, "Ca": 1.52, "H": -0.76}, "mean_basin_volumes_Å3": {"Fr": 39.9, "Ca": 14.8, "H": 15.2}}, "structure": {"cell": {"a": 4.645}, "sites": [["Fr", "1a", 0, 0, 0], ["Ca", "1b", 0.5, 0.5, 0.5], ["H", "3c", 0, 0.5, 0.5]], "relaxed_in": "r²SCAN", "starting_structure": "a guess, made by putting other elements into another crystal's structure, with its cell estimated from like compounds, by learned potentials and a fit to DFT's volumes"}, "ground_state": {"method": "r²SCAN", "program": "our DFT code", "energy_above_hull_meV_per_atom": 13, "magnetic_order": "none"}, "run_times": {"this_property": ["Our DFT code, r²SCAN single point with Bader charges (5 atoms, 500 k-points): 10 s on 4 vCPUs (Intel Xeon)."]}}